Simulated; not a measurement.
{"formula": "Ca4Ag5Si3", "space_group": "Cm", "property": "plasma frequency and Fermi velocity", "method": {"name": "r²SCAN", "program": "The DFT code and BoltzTraP2 26.3.1", "known_error": "In our tests on 28 metals, its plasma frequencies missed the measured ones by 13% in the median and were mostly too high, most of all in the magnets Fe and FeSn, at 1.7 and 2.6 times the measured."}, "notes": ["BoltzTraP2 interpolated the bands from 642 irreducible k-points. The sums over the Fermi surface are at 300 K, without spin–orbit coupling. The plasma frequency is Drude's, unscreened. All electrons are taken to have one mean free path λ, which isn't calculated. Correlations that make electrons heavier are left out."], "values": {"plasma_frequency_eV": 2.55, "rms_fermi_velocity_1e5_m_per_s": 3.68, "resistivity_times_mean_free_path_1e-16_ohm_m2": 36.7, "lowest_plasma_frequency_eV": 1.6, "highest_plasma_frequency_eV": 3.37, "resistivity_times_mean_free_path_along_best_axis_1e-16_ohm_m2": 21.1, "resistivity_times_mean_free_path_along_worst_axis_1e-16_ohm_m2": 104}, "structure": {"cell": {"a": 10.593, "b": 4.544, "c": 10.604, "beta": 94.51}, "sites": [["Ca", "2a", 0, 0, 0], ["Ca", "2a", 0.2034, 0, 0.2937], ["Ca", "2a", 0.4969, 0, 0.5064], ["Ca", "2a", 0.6997, 0, 0.7977], ["Ag", "2a", 0.1966, 0, 0.5885], ["Ag", "2a", 0.4098, 0, 0.7984], ["Ag", "2a", 0.4829, 0, 0.1914], ["Ag", "2a", 0.7225, 0, 0.0879], ["Ag", "2a", 0.9067, 0, 0.3135], ["Si", "2a", 0.2926, 0, 0.0051], ["Si", "2a", 0.799, 0, 0.5271], ["Si", "2a", 0.9771, 0, 0.698]], "relaxed_in": "r²SCAN", "starting_structure": "a guess, made by putting other elements into another crystal's structure, and relaxing or resizing it with learned potentials"}, "ground_state": {"method": "r²SCAN", "program": "dft", "energy_above_hull_meV_per_atom": 8, "magnetic_order": "none"}, "notes_on_the_results": {"notes": ["The plasma frequency is 3.37 eV along b, 2.37 at 18° from [10−1] and 1.60 at 18° from [101], with a root mean square of 2.55. On their own k-mesh, these sums have 0.39 states per eV and atom at the Fermi level.", "The resistivity times λ is 21.1 × 10⁻¹⁶ Ω m² along b, 40.2 at 15° from a and 104 at 15° from the normal to the ab plane, with a harmonic mean of 36.7."]}, "run_times": {"this_property": ["r²SCAN single point with band energies, 5 runs (12 atoms, 180 k-points): from 20 s (bands at 86 k-points) to 52 s (bands at 320 k-points) on 16 vCPUs (AMD EPYC), summing to 3.1 min.", "BoltzTraP2, band interpolation and Boltzmann transport, 3 runs (12 atoms, 5 bands): from 3 s (86 irreducible k-points) to 4 s (642 irreducible k-points) on 4 vCPUs (AMD EPYC), summing to 10 s.", "Together these used 51 vCPU-minutes."]}}